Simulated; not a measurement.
{"formula": "Fr3PtH5", "space_group": "P4/mbm", "property": "orbital make-up of the electronic states", "method": {"name": "r²SCAN+rVV10, with Löwdin's projections of the states", "program": "our DFT code", "known_error": "In our tests on 61 crystals, our DFT code and VASP agreed within 0.05 eV on a centre and 1 point on a share nine times in ten, but another choice of orbitals often changes a share by 10 to 60% of itself, and typically moves a centre by 0.1 eV, or by 0.3 for an early metal's d and 0.7 for a metal's p."}, "notes": ["Our DFT code projects the states on free atoms' orbitals, made orthogonal by Löwdin's method, and our own script averages over energy, so counts and shares are approximate.", "A shell's centre is the mean energy of the middle 80% of its filled states, over all its element's atoms, and its marks are the means around their 10% and 90% points. Its count includes its share of the bonds, so a formally empty shell has one too.", "Energies are from the valence-band top, and states are counted down to −12 eV. A shell may have gaps between its marks, so its centre is a mean and needn't be a level. Weight in a distant band can pull a mark far out, and the centre too.", "The shares of the highest filled and the lowest empty state are means over any states that are degenerate with them. Those within 0.3 eV can differ, since a flatter band nearby can outweigh that state.", "These states are calculated without spin–orbit coupling, which would split Pt 5d.", "The remaining notes are on the crystal's structure and ground state.", "Nearly all the compounds of Fr from which the hull is built are copies of like elements' compounds, so a missing competing phase is likelier than usual.", "The gap in r²SCAN+rVV10 is typically 20 to 30% too narrow, by our tests."], "caution": "Some of these results are doubtful; see the notes after them.", "structure": {"cell": {"a": 8.164, "c": 6.287}, "sites": [["Fr", "2a", 0, 0, 0], ["Fr", "4h", 0.1843, 0.6843, 0.5], ["Pt", "2d", 0, 0.5, 0], ["H", "2b", 0, 0, 0.5], ["H", "8k", 0.3973, 0.8973, 0.1824]], "relaxed_in": "r²SCAN+rVV10", "starting_structure": "a guess, made by putting other elements into another crystal's structure, with its cell estimated from like compounds, by learned potentials and a fit to DFT's volumes"}, "values": {"filled_shells": {"Pt 5d": {"electrons_per_atom": 9.1, "centre_eV": -2.07, "lower_mark_eV": -5.4, "upper_mark_eV": -1.3}, "H 1s": {"electrons_per_atom": 1.4, "centre_eV": -2.74, "lower_mark_eV": -6.4, "upper_mark_eV": -0.9}}, "shares_within_0.3_eV_of_the_valence_band_top_percent": {"H 1s": 84, "the rest": 16}, "shares_within_0.3_eV_of_the_conduction_band_bottom_percent": {"H 1s": 9, "Pt 5d": 1, "the rest": 90}, "shares_of_the_highest_filled_state_percent": {"H 1s": 88, "the rest": 12}, "shares_of_the_lowest_empty_state_percent": {"H 1s": 14, "the rest": 86}}, "ground_state": {"method": "r²SCAN+rVV10", "program": "our DFT code", "energy_above_hull_meV_per_atom": 0, "magnetic_order": "none"}, "notes_on_the_results": {"notes": ["The rest of the states lies in shells that aren't named, such as most elements' outer s, or in no orbital, as between the atoms. At the conduction-band bottom it is so large that the named shells are a poor description. Most metals' empty p shells aren't projected on, so their neighbours' counts and shares take in part of that weight."]}, "run_times": {"this_property": ["Our DFT code, r²SCAN+rVV10 single point with density of states (18 atoms, 36 k-points, 441-point k-mesh for the density of states): 27 s on 16 vCPUs (Intel Xeon)."]}}